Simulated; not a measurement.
{"material": "C2/c Pd₅B₂(100) on Pnna SnWO₄(010)", "family": "metals on semiconductors and insulators", "design": {"substrate": "SnWO4", "film": "Pd5B2", "fit": 1}, "method": "One abrupt interface between two stoichiometric slabs in vacuum, at 0 K, with the film strained to the substrate. Indices are on the axes of each space group's standard setting. Each crystal was relaxed beforehand in r²SCAN+rVV10 in VASP. The learned potential PET-MAD ranked its faces and endings, and with D3 chose the arrangement, and but for magnetic metals and some other magnets set the film's thinning and inner displacements and each slab's far face, which DFT holds as they are. r²SCAN+rVV10 in our DFT code (PAW, 480 eV, dipole correction) relaxed up to 6 Å on each side of the interface, and the same atoms of each slab alone, for up to three pairs of endings. The values are those of the pair with the highest work of separation less the cost of its two cuts, which is the potential's less what the bare slabs gain in DFT. Band edges are those of the unstrained bulk crystals in HSE06, plus any spin–orbit shift from r²SCAN in VASP, lined up by the atoms' potentials in each slab's middle, and followed to the interface along any field there.", "check_against_measurements": {"summary": "The barriers were compared with published measurements on 249 pairs, whatever face was measured and with a pair's two barriers related by its measured gap, and were 0.45 eV off for electrons and 0.53 for holes (root mean square), with the largest misses on wide gaps. Their differences between two substrates under one metal beat predicting none, though for electrons only narrowly without the gaps of over 5 eV, but those between two metals on one substrate didn't: they were 0.44 eV off against 0.38, though 70% of those measured at 0.2 eV or more had the right sign. The works were compared with those of 62 pairs, mostly from liquid drops on ceramics or glass and then raised by 28% (the median by which the solid metals' calculated surface energies exceed their liquids' measured surface tensions), and were 0.76 J/m² too high on average, most of all on nitrides, SiC and diamond, and their differences were worse than predicting none (1.04 against 0.54 J/m²). The dipole is unchecked. Where two metals' barriers were calculated to differ by 0.65 eV or more, the measured difference was typically a third of that, so a ranking of metals is the calculation's, and may not hold in real contacts. The 25 electron barriers that were calculated at 0.6 eV or less, with 1.5 eV or more for holes, were 0.5 eV too low on average. About a fifth of the library was added after this comparison: most of its magnets, ordered alloys and semimetals, every crystal of over 24 atoms, and those with Pr, Nd or a noble gas. Eleven electron barriers with those metals, seven of them Cr's, were then 0.77 eV off, or 0.43 without Cr on BN, which was 2.2 eV too low. Three more were stopped unfinished.", "properties": {"electron barrier": {"bar": "missed, with an error in a change of substrate of 0.63 eV, against a bar of 0.40 and 1.31 for predicting no change", "least_change_taken_as_resolved": "0.65 eV"}, "hole barrier": {"bar": "missed, with an error in a change of substrate of 0.80 eV, against a bar of 0.40 and 1.71 for predicting no change", "least_change_taken_as_resolved": "0.8 eV"}}, "failed": {"a barrier's change between two metals on one substrate": "an error of 0.44 eV, against a bar of 0.40 and 0.38 for predicting no change", "work of separation": "an error in a change of 1.04 J/m², against a bar of 0.45 and 0.54 for predicting no change"}}, "known_limit": "Against measurements of liquid metals on crystals with a gap, this method's works of separation did worse than predicting no change. They are those of ideal, clean faces, and can be many times the measured ones, above all on diamond, SiC and nitrides.", "warnings": ["Nothing tests how far the two crystals would react in time, or whether this interface could be grown. Other faces, endings or oxygen contents can give very different values."], "caution": "Some of these results are doubtful; see the notes after them.", "substrate": {"formula": "SnWO4", "space_group": "Pnna", "lattice_lengths_A": [5.564, 11.667, 4.98], "face": "(010)", "cells_in_the_ending": 1, "outer_planes_before_relaxing": "Sn, O₂ at 1.2 Å, O₂ at 2.4 Å, W₂ at 2.9 Å (the cut goes through a plane of Sn₂, and leaves it partly filled, with Sn)", "on_the_relaxed_bare_face": "each element's outermost atom lies at a depth of 0.0 Å for Sn, 0.8 Å for O and 2.5 Å for W", "hse06_gap_eV": 1.78, "r2scan_rvv10_gap_without_spin_orbit_coupling_eV": 1.25, "spin_orbit_coupling_included": true, "bare_ionisation_energy_eV": 5.54, "bare_electron_affinity_eV": 3.76}, "film": {"formula": "Pd5B2", "space_group": "C2/c", "lattice_lengths_A": [12.818, 4.963, 5.477], "face": "(100)", "cells_in_the_ending": 1, "outer_planes_before_relaxing": "Pd₂, Pd₂B₂ at 1.3 Å, Pd₂ at 2.7 Å", "on_the_relaxed_bare_face": "each element's outermost atom lies at a depth of 0.0 Å for Pd and 1.2 Å for B", "note": "The lattice lengths are the unstrained crystal's, and the bare levels the strained film's.", "bare_work_function_eV": 4.51}, "fit": "1 cell of Pd₅B₂(100) on 1 of SnWO₄(010), with [010] along [001], in 27.7 Å² and 76 atoms; the film is strained by +1.6% and +0.3% in the plane and −0.6% along its normal", "values": {"electron_barrier_eV": 0.17, "hole_barrier_eV": 1.61, "work_of_separation_J_per_m2": 1.43, "shortest_distance_across_A": 2.31, "interface_dipole_eV": 0.58}, "standard_errors": {"electron_barrier_eV": 0.2, "hole_barrier_eV": 0.2, "interface_dipole_eV": 0.24, "shortest_distance_across_A": 0.02}, "definitions": {"electron_barrier_eV": "The substrate's conduction edge less the Fermi level.", "hole_barrier_eV": "The Fermi level less the substrate's valence edge.", "work_of_separation_J_per_m2": "The energy to part the interface into two relaxed slabs, with the film still strained.", "shortest_distance_across_A": "The shortest distance between an atom of the substrate and one of the film.", "interface_dipole_eV": "How far joining raises the film's levels against the substrate's, from where a common vacuum level puts them.", "standard_errors": "Rough allowances for tied endings, a field in a slab, charge in r²SCAN's bands or a semimetal's gap on the k-mesh. They aren't statistical, and leave out the method's own error."}, "search": ["the learned potential PET-MAD, with D3's dispersion, relaxed 48 placings of 3 pairs of endings, and has a work of separation of 1.49 J/m² for this one", "SnWO₄ ends, before relaxing and in one cell of its face, in Sn, O₂ at 1.2 Å, O₂ at 2.4 Å, W₂ at 2.9 Å (the cut goes through a plane of Sn₂, and leaves it partly filled, with Sn)", "Pd₅B₂ ends, before relaxing and in one cell of its face, in Pd₂, Pd₂B₂ at 1.3 Å, Pd₂ at 2.7 Å"], "other_endings": ["in the same DFT with Pd₅B₂ ending in Pd₂, Pd₂B₂ at 1.4 Å, Pd₂ at 2.7 Å, which ranks 0.07 J/m² behind: electron barrier 0.16 eV, hole barrier 1.62 eV, dipole +0.31 eV and work of separation 1.43 J/m², with a bare work function of 4.23 eV for Pd₅B₂ and Pd–O nearest across (its joined cell's furthest atom, of Sn, moved 0.47 Å; less sure, for charge in r²SCAN's own bands)", "in the same DFT with Pd₅B₂ ending in Pd₂B₂, Pd₂ at 1.5 Å, Pd₂ at 2.4 Å, which ranks 0.54 J/m² behind: electron barrier 0.31 eV, hole barrier 1.47 eV, dipole +0.81 eV and work of separation 0.91 J/m², with a bare work function of 4.87 eV for Pd₅B₂ and Pd–Sn nearest across (its joined cell's furthest atom, of Sn, moved 0.49 Å)", "another pair of endings ties with the first, in this ranking or in the potential's alone, so its values could have come first"], "bonding": "shortest distance across 2.31 Å (Pd–O, the film's atom first); contacts within 1.17 times their covalent radii and 0.7 Å of both atoms' shortest: Pd–O 3.6 per nm² at 2.31 Å, Pd–Sn 10.8 per nm² at 2.65–2.74 Å", "structure": {"cell_A": [[4.98, 0.0, 0.0], [0.0, 5.564, 0.0], [0.0, 0.0, 48.0]], "symbols": "Sn O O O O W W O O O O Sn Sn O O O O W W O O O O Sn Sn O O O O W W O O O O Sn Sn O O O O W W O O O O Sn Pd Pd B B Pd Pd Pd Pd B B Pd Pd Pd Pd Pd Pd B B Pd Pd Pd Pd B B Pd Pd Pd Pd", "substrate_atoms": 48, "positions_from_the_learned_potential_A": [[3.76, 3.9, 6.51], [0.46, 4.72, 7.41], [4.38, 2.09, 7.36], [2.32, 0.75, 8.5], [2.75, 3.66, 8.45], [3.7, 1.72, 9.03], [1.23, 4.56, 9.07], [4.81, 0.43, 9.61], [0.26, 3.18, 9.64], [1.99, 5.02, 10.76], [2.98, 2.25, 10.7], [3.59, 4.17, 11.93], [1.39, 1.39, 11.93], [2.98, 0.55, 13.15], [2.0, 3.33, 13.15], [4.98, 4.86, 14.29], [0.0, 2.08, 14.29], [1.24, 3.68, 14.85], [3.73, 0.89, 14.85], [2.49, 4.86, 15.4], [2.49, 2.08, 15.4], [4.49, 0.55, 16.55], [0.49, 3.33, 16.55], [3.88, 4.17, 17.76], [1.1, 1.39, 17.76], [0.49, 5.01, 18.98], [4.49, 2.23, 18.98], [2.49, 0.7, 20.12], [2.49, 3.48, 20.12], [3.73, 1.89, 20.68], [1.24, 4.67, 20.68], [0.0, 0.7, 21.24], [4.98, 3.48, 21.24], [2.0, 5.01, 22.38], [2.98, 2.23, 22.38], [3.59, 4.17, 23.6], [1.39, 1.39, 23.6], [2.99, 0.58, 24.82], [2.01, 3.37, 24.89], [0.16, 5.14, 26.01], [4.77, 2.37, 25.96], [1.3, 3.83, 26.55], [3.77, 0.99, 26.48], [2.65, 4.86, 27.12], [2.28, 1.97, 27.13], [4.54, 0.85, 28.2], [0.57, 3.47, 28.24], [1.28, 1.68, 29.04], [1.93, 0.49, 41.48], [0.87, 3.27, 41.49], [2.69, 4.17, 41.04], [0.11, 1.38, 41.04], [3.47, 2.43, 40.24], [4.31, 5.21, 40.24], [1.8, 4.4, 39.07], [0.99, 1.62, 39.07], [2.42, 2.82, 37.8], [0.38, 0.04, 37.79], [3.42, 0.89, 37.69], [4.36, 3.68, 37.69], [1.05, 1.71, 36.43], [1.75, 4.49, 36.43], [4.33, 5.27, 35.31], [3.44, 2.49, 35.31], [0.37, 3.38, 34.97], [2.43, 0.6, 34.97], [1.1, 1.8, 33.76], [1.7, 4.58, 33.75], [4.19, 3.67, 32.9], [3.6, 0.86, 32.88], [4.79, 2.14, 31.59], [2.96, 4.86, 31.55], [0.98, 0.23, 31.33], [1.83, 3.0, 31.37], [3.54, 0.9, 30.22], [4.26, 3.74, 30.22]], "relaxed_positions_A": [[3.76, 3.9, 6.51], [0.46, 4.72, 7.41], [4.38, 2.09, 7.36], [2.32, 0.75, 8.5], [2.75, 3.66, 8.45], [3.7, 1.72, 9.03], [1.23, 4.56, 9.07], [4.81, 0.43, 9.61], [0.26, 3.18, 9.64], [1.99, 5.02, 10.76], [2.98, 2.25, 10.7], [3.59, 4.17, 11.93], [1.39, 1.39, 11.93], [2.98, 0.55, 13.15], [2.0, 3.33, 13.15], [4.98, 4.86, 14.29], [0.0, 2.08, 14.29], [1.24, 3.68, 14.85], [3.73, 0.89, 14.85], [2.49, 4.86, 15.4], [2.49, 2.08, 15.4], [4.49, 0.55, 16.55], [0.49, 3.33, 16.55], [3.88, 4.17, 17.76], [1.1, 1.39, 17.76], [0.49, 5.01, 18.98], [4.49, 2.23, 18.98], [2.49, 0.7, 20.12], [2.49, 3.48, 20.12], [3.73, 1.89, 20.68], [1.24, 4.67, 20.68], [0.0, 0.7, 21.24], [4.98, 3.48, 21.24], [2.0, 5.01, 22.38], [2.98, 2.23, 22.38], [3.59, 4.17, 23.6], [1.39, 1.39, 23.6], [2.98, 0.54, 24.78], [2.01, 3.33, 24.86], [0.13, 5.09, 25.96], [4.76, 2.34, 25.91], [1.28, 3.81, 26.53], [3.75, 0.98, 26.45], [2.61, 4.85, 27.1], [2.27, 1.95, 27.07], [4.52, 0.81, 28.15], [0.55, 3.42, 28.2], [1.26, 1.63, 29.05], [1.95, 0.51, 41.51], [0.89, 3.29, 41.51], [2.71, 4.18, 41.06], [0.13, 1.4, 41.06], [3.49, 2.45, 40.26], [4.33, 5.23, 40.26], [1.82, 4.42, 39.1], [1.01, 1.64, 39.1], [2.44, 2.83, 37.82], [0.4, 0.05, 37.81], [3.44, 0.91, 37.72], [4.38, 3.69, 37.72], [1.07, 1.73, 36.45], [1.77, 4.51, 36.45], [4.36, 5.29, 35.32], [3.48, 2.51, 35.33], [0.39, 3.4, 34.97], [2.46, 0.62, 34.99], [1.11, 1.79, 33.78], [1.76, 4.57, 33.77], [4.24, 3.68, 32.89], [3.62, 0.88, 32.9], [4.81, 2.14, 31.58], [2.95, 4.86, 31.59], [0.99, 0.18, 31.35], [1.84, 2.95, 31.38], [3.51, 0.91, 30.23], [4.25, 3.75, 30.21]], "largest_force_eV_per_A": 0.013}, "notes_on_the_results": {"warnings": ["SnWO₄'s bare levels, and so the dipole, are those of its partly filled plane, and may be far from a real surface's. So may the line-up, where the crystals hardly bond.", "The Fermi level has reached r²SCAN's own conduction band, whose carriers hold it back, so the barriers are less sure. The edges are read just behind the relaxed atoms."]}, "run_times": ["structure search with the learned potential PET-MAD and D3 (76 atoms): 213 s on 16 vCPUs (AMD EPYC).", "r²SCAN+rVV10 potentials and edges of a bulk crystal in our DFT code (24 atoms): 9 s on 16 vCPUs (AMD EPYC).", "HSE06 band edges of a bulk crystal in our DFT code (24 atoms): 11 s on 60 vCPUs (AMD EPYC).", "r²SCAN+rVV10 relaxation of a slab in our DFT code, 7 runs (28 to 76 atoms): 39 to 240 s each on 16 vCPUs (AMD EPYC).", "r²SCAN+rVV10 single point of a slab in our DFT code, 7 runs (28 to 76 atoms): 25 to 147 s each on 16 vCPUs (AMD EPYC, Intel Xeon)."]}